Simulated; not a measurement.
{"material": "P6₃mc CdS(10-10) on Pmc2₁ AlInN₂(110) [wurtzite (10-10)]", "family": "junctions of semiconductors and insulators", "design": {"substrate": "AlInN2", "film": "CdS", "fit": 1}, "method": "One abrupt interface between two stoichiometric slabs in vacuum, at 0 K, with the film strained to the substrate. Indices are on the axes of each space group's standard setting. Each crystal was relaxed beforehand in r²SCAN+rVV10 in VASP. The learned potential PET-MAD ranked its faces and endings, and with D3 chose the arrangement, and but for magnetic metals and some other magnets set the film's thinning and inner displacements and each slab's far face, which DFT holds as they are. r²SCAN+rVV10 in our DFT code (PAW, 480 eV, dipole correction) relaxed up to 6 Å on each side of the interface, and the same atoms of each slab alone, for up to three pairs of endings. The values are those of the pair with the highest work of separation less the cost of its two cuts, which is the potential's less what the bare slabs gain in DFT. Band edges are those of the unstrained bulk crystals in HSE06, plus any spin–orbit shift from r²SCAN in VASP, lined up by the atoms' potentials in each slab's middle, and followed to the interface along any field there.", "check_against_measurements": {"summary": "The valence offsets were compared with published measurements on 103 pairs, whatever face was measured, and the conduction offsets on 40, many of them derived from measured gaps. They were 0.91 and 0.93 eV off (root mean square). Half of the valence offsets were within 0.38 eV, but 19 missed by over 1 eV, and the worst by 3.9 eV. Sorted afterwards, those with a face that is said to be made neutral by a partly filled plane, or with a warning of a field, did no better than predicting no change, and those with a gap of over 6 eV were about 1.2 eV off. The work and the dipole are unchecked. About a fifth of the library was added after this comparison: most of its magnets, ordered alloys and semimetals, every crystal of over 24 atoms, and those with Pr, Nd or a noble gas.", "properties": {"valence offset": {"bar": "missed, with a mean error in a change of 0.92 eV, against a bar of 0.35 and 1.76 for predicting no change", "least_change_taken_as_resolved": "0.95 eV"}, "conduction offset": {"bar": "missed, with a mean error in a change of 0.70 eV, against a bar of 0.35 and 1.42 for predicting no change", "least_change_taken_as_resolved": "0.95 eV"}}}, "warnings": ["AlInN₂ is a small ordered cell, which stands for a crystal whose mixed atoms are usually disordered. Its gap and band edges may differ from a random one's by a few tenths of an eV.", "Nothing tests how far the two crystals would react in time, or whether this interface could be grown. Other faces, endings or oxygen contents can give very different values."], "caution": "Some of these results are doubtful; see the notes after them.", "substrate": {"formula": "AlInN2", "space_group": "Pmc2_1", "lattice_lengths_A": [3.288, 5.762, 5.368], "face": "(110)", "cells_in_the_ending": 1, "outer_planes_before_relaxing": "AlInN₂, AlInN₂ at 1.0 Å, AlInN₂ at 2.9 Å", "on_the_relaxed_bare_face": "each element's outermost atom lies at a depth of 0.0 Å for N, 0.0 Å for In and 0.3 Å for Al", "hse06_gap_eV": 2.51, "r2scan_rvv10_gap_without_spin_orbit_coupling_eV": 1.75, "spin_orbit_coupling_included": true, "bare_ionisation_energy_eV": 6.1, "bare_electron_affinity_eV": 3.59}, "film": {"formula": "CdS", "space_group": "P6_3mc", "lattice_lengths_A": [4.149, 4.149, 6.761], "face": "(10-10)", "cells_in_the_ending": 1, "outer_planes_before_relaxing": "CdS, CdS at 1.2 Å", "on_the_relaxed_bare_face": "each element's outermost atom lies at a depth of 0.0 Å for S and 0.8 Å for Cd", "note": "The lattice lengths are the unstrained crystal's, and the bare levels the strained film's.", "hse06_gap_eV": 2.19, "r2scan_rvv10_gap_without_spin_orbit_coupling_eV": 1.59, "spin_orbit_coupling_included": true, "bare_ionisation_energy_eV": 6.76, "bare_electron_affinity_eV": 4.57}, "fit": "4 cells of CdS(10-10) on 3 of AlInN₂(110), with [0001] along [1-10], in 106.8 Å² and 264 atoms; the film is strained by −1.9% and −3.0% in the plane and +2.8% along its normal", "values": {"valence_offset_eV": 0.47, "conduction_offset_eV": 0.14, "work_of_separation_J_per_m2": 0.98, "shortest_distance_across_A": 1.8, "interface_dipole_eV": 1.13, "alignment": "between types I and II, as the two conduction edges are nearly level"}, "standard_errors": {}, "definitions": {"valence_offset_eV": "The film's valence edge less the substrate's.", "conduction_offset_eV": "The film's conduction edge less the substrate's.", "work_of_separation_J_per_m2": "The energy to part the interface into two relaxed slabs, with the film still strained.", "shortest_distance_across_A": "The shortest distance between an atom of the substrate and one of the film.", "interface_dipole_eV": "How far joining raises the film's levels against the substrate's, from where a common vacuum level puts them."}, "search": ["the learned potential PET-MAD, with D3's dispersion, relaxed 32 placings, and has a work of separation of 0.99 J/m² for this one", "AlInN₂ ends, before relaxing and in one cell of its face, in AlInN₂, AlInN₂ at 1.0 Å, AlInN₂ at 2.9 Å", "CdS ends, before relaxing and in one cell of its face, in CdS, CdS at 1.2 Å", "AlInN₂'s indices are on its ordered cell's axes, and its (110) is the (10-10) face of its parent wurtzite"], "other_endings": [], "bonding": "shortest distance across 1.80 Å (S–N, the film's atom first); contacts within 1.17 times their covalent radii and 0.7 Å of both atoms' shortest: S–N 0.9 per nm² at 1.80 Å, Cd–N 4.7 per nm² at 2.21–2.31 Å, S–Al 2.8 per nm² at 2.33–2.37 Å, Cd–In 0.9 per nm² at 2.77 Å", "structure": {"cell_A": [[0.0, 6.634, 0.0], [-16.105, 0.0, 0.0], [0.0, 0.0, 53.76]], "symbols": "N In Al N N Al In N N In Al N N Al In N N In Al N N Al In N N In Al N N Al In N N In Al N N Al In N N In Al N N Al In N N In Al N N Al In N N In Al N N Al In N N In Al N N Al In N N In Al N N Al In N N In Al N N Al In N N In Al N N Al In N N In Al N N Al In N N In Al N N Al In N N In Al N N Al In N N In Al N N Al In N N In Al N N Al In N N In Al N N Al In N N In Al N N Al In N N In Al N N Al In N N In Al N N Al In N Cd S Cd S Cd S Cd S Cd S Cd S Cd S Cd S Cd S Cd S Cd S Cd S Cd S Cd S Cd S Cd S Cd S Cd S Cd S Cd S Cd S Cd S Cd S Cd S Cd S Cd S Cd S Cd S Cd S Cd S Cd S Cd S Cd S Cd S Cd S Cd S Cd S Cd S Cd S Cd S Cd S Cd S Cd S Cd S Cd S Cd S Cd S Cd S", "substrate_atoms": 168, "positions_from_the_learned_potential_A": [[-5.91, 4.43, 6.94], [-7.95, 4.37, 6.96], [-7.94, 0.99, 7.24], [-6.21, 0.83, 6.93], [-8.89, 6.12, 7.67], [-10.78, 6.02, 7.74], [-10.78, 2.57, 7.73], [-8.62, 2.56, 7.9], [-5.87, 6.08, 9.66], [-8.05, 5.98, 9.73], [-8.04, 2.61, 9.77], [-6.17, 2.47, 9.79], [-8.85, 1.12, 10.56], [-10.74, 1.01, 10.64], [-10.76, 4.24, 10.66], [-8.57, 4.17, 10.73], [-5.87, 1.07, 12.5], [-8.05, 1.0, 12.53], [-8.04, 4.24, 12.58], [-6.16, 4.1, 12.65], [-8.85, 2.76, 13.42], [-10.73, 2.63, 13.5], [-10.73, 5.87, 13.54], [-8.55, 5.8, 13.58], [-5.87, 2.69, 15.35], [-8.05, 2.63, 15.39], [-8.04, 5.87, 15.43], [-6.16, 5.73, 15.51], [-8.85, 4.39, 16.28], [-10.73, 4.26, 16.35], [-10.73, 0.86, 16.4], [-8.55, 0.8, 16.43], [-5.87, 4.32, 18.21], [-8.05, 4.26, 18.25], [-8.04, 0.86, 18.29], [-6.16, 0.73, 18.37], [-8.85, 6.02, 19.13], [-10.73, 5.89, 19.21], [-10.73, 2.49, 19.25], [-8.55, 2.43, 19.29], [-5.88, 5.95, 21.05], [-8.06, 5.9, 21.09], [-8.05, 2.51, 21.13], [-6.16, 2.4, 21.23], [-8.85, 1.03, 21.98], [-10.72, 0.87, 22.02], [-10.73, 4.1, 22.12], [-8.55, 4.08, 22.14], [-5.9, 0.93, 23.79], [-8.06, 0.92, 23.96], [-8.04, 4.18, 23.99], [-6.16, 4.06, 24.16], [-8.76, 2.72, 24.82], [-10.58, 2.41, 24.85], [-10.77, 5.74, 24.84], [-8.65, 5.73, 24.91], [-0.54, 4.43, 6.94], [-2.58, 4.37, 6.96], [-2.57, 0.99, 7.24], [-0.84, 0.83, 6.93], [-3.52, 6.12, 7.67], [-5.41, 6.02, 7.74], [-5.41, 2.57, 7.73], [-3.25, 2.56, 7.9], [-0.5, 6.08, 9.66], [-2.68, 5.98, 9.73], [-2.67, 2.61, 9.77], [-0.8, 2.47, 9.79], [-3.48, 1.12, 10.56], [-5.37, 1.01, 10.64], [-5.39, 4.24, 10.66], [-3.21, 4.17, 10.73], [-0.5, 1.07, 12.5], [-2.68, 1.0, 12.53], [-2.67, 4.24, 12.58], [-0.8, 4.1, 12.65], [-3.48, 2.76, 13.42], [-5.36, 2.63, 13.5], [-5.36, 5.87, 13.54], [-3.18, 5.8, 13.58], [-0.5, 2.69, 15.35], [-2.68, 2.63, 15.39], [-2.67, 5.87, 15.43], [-0.8, 5.73, 15.51], [-3.48, 4.39, 16.28], [-5.36, 4.26, 16.35], [-5.36, 0.86, 16.4], [-3.18, 0.8, 16.43], [-0.5, 4.32, 18.21], [-2.68, 4.26, 18.25], [-2.67, 0.86, 18.29], [-0.8, 0.73, 18.37], [-3.48, 6.02, 19.13], [-5.36, 5.89, 19.21], [-5.36, 2.49, 19.25], [-3.18, 2.43, 19.29], [-0.5, 5.93, 21.06], [-2.68, 5.89, 21.09], [-2.67, 2.5, 21.13], [-0.79, 2.36, 21.23], [-3.48, 1.03, 21.98], [-5.35, 0.88, 21.98], [-5.35, 4.15, 22.09], [-3.17, 4.07, 22.15], [-0.52, 0.89, 23.84], [-2.71, 0.98, 23.96], [-2.7, 4.14, 24.01], [-0.81, 3.98, 24.15], [-3.56, 2.73, 24.85], [-5.36, 2.46, 24.72], [-5.26, 5.84, 24.87], [-3.14, 5.75, 24.93], [-11.28, 4.43, 6.94], [-13.32, 4.37, 6.96], [-13.31, 0.99, 7.24], [-11.58, 0.83, 6.93], [-14.25, 6.12, 7.67], [-0.04, 6.02, 7.74], [-0.04, 2.57, 7.73], [-13.98, 2.56, 7.9], [-11.24, 6.08, 9.66], [-13.41, 5.98, 9.73], [-13.4, 2.61, 9.77], [-11.54, 2.47, 9.79], [-14.22, 1.12, 10.56], [-0.0, 1.01, 10.64], [-0.02, 4.24, 10.66], [-13.94, 4.17, 10.73], [-11.24, 1.07, 12.5], [-13.42, 1.0, 12.53], [-13.41, 4.24, 12.58], [-11.53, 4.1, 12.65], [-14.22, 2.76, 13.42], [-16.09, 2.63, 13.5], [-16.1, 5.87, 13.54], [-13.92, 5.8, 13.58], [-11.24, 2.69, 15.35], [-13.42, 2.63, 15.39], [-13.41, 5.87, 15.43], [-11.53, 5.73, 15.51], [-14.22, 4.39, 16.28], [-16.09, 4.26, 16.35], [-16.1, 0.86, 16.4], [-13.92, 0.8, 16.43], [-11.24, 4.32, 18.21], [-13.42, 4.26, 18.25], [-13.41, 0.86, 18.29], [-11.53, 0.73, 18.37], [-14.22, 6.02, 19.13], [-16.09, 5.89, 19.21], [-16.1, 2.49, 19.25], [-13.92, 2.43, 19.29], [-11.26, 5.92, 21.09], [-13.44, 5.84, 21.11], [-13.41, 2.47, 21.13], [-11.53, 2.36, 21.24], [-14.22, 1.0, 21.98], [-16.09, 0.86, 22.01], [-0.01, 4.12, 22.1], [-13.93, 4.0, 22.22], [-11.27, 0.93, 23.88], [-13.43, 0.88, 23.92], [-13.43, 4.08, 24.07], [-11.56, 3.89, 24.23], [-14.32, 2.6, 25.03], [-0.12, 2.4, 24.85], [-16.04, 5.75, 24.9], [-13.93, 5.68, 24.88], [-5.78, 3.0, 46.0], [-5.79, 5.25, 46.83], [-3.77, 5.86, 45.48], [-3.77, 1.78, 45.25], [-7.8, 2.59, 42.84], [-7.8, 5.1, 43.0], [-5.79, 5.84, 41.66], [-5.79, 1.72, 41.62], [-5.79, 2.52, 39.22], [-5.79, 5.04, 39.26], [-3.77, 5.84, 37.96], [-3.77, 1.72, 37.93], [-7.8, 2.52, 35.53], [-7.8, 5.04, 35.56], [-5.79, 5.84, 34.27], [-5.79, 1.72, 34.23], [-5.79, 2.52, 31.83], [-5.79, 5.04, 31.87], [-3.76, 6.15, 30.94], [-3.76, 1.88, 30.38], [-8.14, 2.87, 26.99], [-7.66, 4.78, 28.58], [-5.67, 6.13, 28.07], [-5.83, 1.69, 26.95], [-9.81, 3.0, 46.0], [-9.81, 5.25, 46.83], [-7.8, 5.86, 45.48], [-7.8, 1.78, 45.25], [-11.83, 2.59, 42.84], [-11.83, 5.1, 43.0], [-9.81, 5.84, 41.66], [-9.81, 1.72, 41.62], [-9.81, 2.52, 39.22], [-9.81, 5.04, 39.26], [-7.8, 5.84, 37.96], [-7.8, 1.72, 37.93], [-11.83, 2.52, 35.53], [-11.83, 5.04, 35.56], [-9.81, 5.84, 34.27], [-9.81, 1.72, 34.23], [-9.81, 2.52, 31.83], [-9.81, 5.04, 31.87], [-7.81, 6.12, 30.91], [-7.82, 1.86, 30.41], [-11.9, 2.96, 28.48], [-11.54, 5.33, 28.06], [-8.99, 6.18, 27.14], [-10.38, 1.63, 27.05], [-13.84, 3.0, 46.0], [-13.84, 5.25, 46.83], [-11.83, 5.86, 45.48], [-11.82, 1.78, 45.25], [-15.85, 2.59, 42.84], [-15.85, 5.1, 43.0], [-13.84, 5.84, 41.66], [-13.84, 1.72, 41.62], [-13.84, 2.52, 39.22], [-13.84, 5.04, 39.26], [-11.83, 5.84, 37.96], [-11.83, 1.72, 37.93], [-15.85, 2.52, 35.53], [-15.85, 5.04, 35.56], [-13.84, 5.84, 34.27], [-13.84, 1.72, 34.23], [-13.84, 2.52, 31.83], [-13.84, 5.04, 31.87], [-11.81, 5.84, 30.59], [-11.87, 1.73, 30.59], [-15.56, 2.87, 28.39], [-15.86, 5.33, 27.98], [-13.64, 6.2, 27.05], [-13.75, 2.2, 26.65], [-1.76, 3.0, 46.0], [-1.76, 5.25, 46.83], [-15.85, 5.86, 45.48], [-15.85, 1.78, 45.25], [-3.77, 2.59, 42.84], [-3.77, 5.1, 43.0], [-1.76, 5.84, 41.66], [-1.76, 1.72, 41.62], [-1.76, 2.52, 39.22], [-1.76, 5.04, 39.26], [-15.85, 5.84, 37.96], [-15.85, 1.72, 37.93], [-3.77, 2.52, 35.53], [-3.77, 5.04, 35.56], [-1.76, 5.84, 34.27], [-1.76, 1.72, 34.23], [-1.76, 2.52, 31.83], [-1.76, 5.04, 31.87], [-15.88, 5.85, 30.56], [-15.82, 1.75, 30.55], [-3.47, 2.88, 27.12], [-3.58, 4.95, 28.54], [-2.13, 6.1, 26.94], [-1.15, 1.83, 26.86]], "relaxed_positions_A": [[-5.91, 4.43, 6.94], [-7.95, 4.37, 6.96], [-7.94, 0.99, 7.24], [-6.21, 0.83, 6.93], [-8.89, 6.12, 7.67], [-10.78, 6.02, 7.74], [-10.78, 2.57, 7.73], [-8.62, 2.56, 7.9], [-5.87, 6.08, 9.66], [-8.05, 5.98, 9.73], [-8.04, 2.61, 9.77], [-6.17, 2.47, 9.79], [-8.85, 1.12, 10.56], [-10.74, 1.01, 10.64], [-10.76, 4.24, 10.66], [-8.57, 4.17, 10.73], [-5.87, 1.07, 12.5], [-8.05, 1.0, 12.53], [-8.04, 4.24, 12.58], [-6.16, 4.1, 12.65], [-8.85, 2.76, 13.42], [-10.73, 2.63, 13.5], [-10.73, 5.87, 13.54], [-8.55, 5.8, 13.58], [-5.87, 2.69, 15.35], [-8.05, 2.63, 15.39], [-8.04, 5.87, 15.43], [-6.16, 5.73, 15.51], [-8.85, 4.39, 16.28], [-10.73, 4.26, 16.35], [-10.73, 0.86, 16.4], [-8.55, 0.8, 16.43], [-5.87, 4.32, 18.21], [-8.05, 4.26, 18.25], [-8.04, 0.86, 18.29], [-6.16, 0.73, 18.37], [-8.85, 6.02, 19.13], [-10.73, 5.89, 19.21], [-10.73, 2.49, 19.25], [-8.55, 2.43, 19.29], [-5.87, 5.96, 21.04], [-8.05, 5.92, 21.1], [-8.05, 2.52, 21.13], [-6.17, 2.39, 21.22], [-8.87, 1.05, 21.96], [-10.74, 0.87, 22.04], [-10.74, 4.13, 22.21], [-8.57, 4.1, 22.09], [-5.86, 0.89, 23.85], [-8.02, 0.97, 23.93], [-8.02, 4.22, 23.93], [-6.16, 4.06, 24.06], [-8.82, 2.78, 24.73], [-10.62, 2.41, 24.83], [-10.7, 5.79, 25.14], [-8.61, 5.77, 24.87], [-0.54, 4.43, 6.94], [-2.58, 4.37, 6.96], [-2.57, 0.99, 7.24], [-0.84, 0.83, 6.93], [-3.52, 6.12, 7.67], [-5.41, 6.02, 7.74], [-5.41, 2.57, 7.73], [-3.25, 2.56, 7.9], [-0.5, 6.08, 9.66], [-2.68, 5.98, 9.73], [-2.67, 2.61, 9.77], [-0.8, 2.47, 9.79], [-3.48, 1.12, 10.56], [-5.37, 1.01, 10.64], [-5.39, 4.24, 10.66], [-3.21, 4.17, 10.73], [-0.5, 1.07, 12.5], [-2.68, 1.0, 12.53], [-2.67, 4.24, 12.58], [-0.8, 4.1, 12.65], [-3.48, 2.76, 13.42], [-5.36, 2.63, 13.5], [-5.36, 5.87, 13.54], [-3.18, 5.8, 13.58], [-0.5, 2.69, 15.35], [-2.68, 2.63, 15.39], [-2.67, 5.87, 15.43], [-0.8, 5.73, 15.51], [-3.48, 4.39, 16.28], [-5.36, 4.26, 16.35], [-5.36, 0.86, 16.4], [-3.18, 0.8, 16.43], [-0.5, 4.32, 18.21], [-2.68, 4.26, 18.25], [-2.67, 0.86, 18.29], [-0.8, 0.73, 18.37], [-3.48, 6.02, 19.13], [-5.36, 5.89, 19.21], [-5.36, 2.49, 19.25], [-3.18, 2.43, 19.29], [-0.5, 5.92, 21.06], [-2.69, 5.89, 21.11], [-2.68, 2.5, 21.14], [-0.79, 2.36, 21.22], [-3.48, 1.03, 21.97], [-5.36, 0.88, 22.02], [-5.35, 4.16, 22.11], [-3.16, 4.06, 22.14], [-0.55, 0.88, 23.82], [-2.77, 0.97, 23.98], [-2.73, 4.12, 24.02], [-0.82, 3.94, 24.16], [-3.59, 2.72, 24.88], [-5.42, 2.49, 24.75], [-5.36, 5.79, 25.17], [-3.14, 5.73, 24.88], [-11.28, 4.43, 6.94], [-13.32, 4.37, 6.96], [-13.31, 0.99, 7.24], [-11.58, 0.83, 6.93], [-14.25, 6.12, 7.67], [-0.04, 6.02, 7.74], [-0.04, 2.57, 7.73], [-13.98, 2.56, 7.9], [-11.24, 6.08, 9.66], [-13.41, 5.98, 9.73], [-13.4, 2.61, 9.77], [-11.54, 2.47, 9.79], [-14.22, 1.12, 10.56], [-0.0, 1.01, 10.64], [-0.02, 4.24, 10.66], [-13.94, 4.17, 10.73], [-11.24, 1.07, 12.5], [-13.42, 1.0, 12.53], [-13.41, 4.24, 12.58], [-11.53, 4.1, 12.65], [-14.22, 2.76, 13.42], [-16.09, 2.63, 13.5], [-16.1, 5.87, 13.54], [-13.92, 5.8, 13.58], [-11.24, 2.69, 15.35], [-13.42, 2.63, 15.39], [-13.41, 5.87, 15.43], [-11.53, 5.73, 15.51], [-14.22, 4.39, 16.28], [-16.09, 4.26, 16.35], [-16.1, 0.86, 16.4], [-13.92, 0.8, 16.43], [-11.24, 4.32, 18.21], [-13.42, 4.26, 18.25], [-13.41, 0.86, 18.29], [-11.53, 0.73, 18.37], [-14.22, 6.02, 19.13], [-16.09, 5.89, 19.21], [-16.1, 2.49, 19.25], [-13.92, 2.43, 19.29], [-11.26, 5.92, 21.08], [-13.44, 5.84, 21.12], [-13.41, 2.48, 21.16], [-11.53, 2.39, 21.25], [-14.23, 1.0, 21.98], [-16.1, 0.85, 22.01], [-0.02, 4.11, 22.14], [-13.93, 3.99, 22.24], [-11.29, 0.89, 23.89], [-13.43, 0.85, 23.94], [-13.44, 4.09, 24.12], [-11.56, 3.97, 24.3], [-14.32, 2.57, 25.05], [-0.13, 2.37, 24.85], [-16.16, 5.75, 24.93], [-14.04, 5.68, 24.88], [-5.8, 3.03, 46.01], [-5.8, 5.27, 46.84], [-3.79, 5.89, 45.49], [-3.79, 1.81, 45.26], [-7.81, 2.61, 42.85], [-7.81, 5.13, 43.0], [-5.8, 5.87, 41.66], [-5.8, 1.75, 41.63], [-5.8, 2.55, 39.23], [-5.8, 5.07, 39.26], [-3.79, 5.87, 37.97], [-3.79, 1.75, 37.94], [-7.81, 2.55, 35.54], [-7.81, 5.07, 35.57], [-5.8, 5.87, 34.27], [-5.8, 1.75, 34.24], [-5.8, 2.55, 31.84], [-5.8, 5.07, 31.87], [-3.8, 6.14, 30.86], [-3.76, 1.88, 30.42], [-8.4, 3.18, 26.89], [-8.14, 4.92, 28.64], [-5.75, 4.84, 27.74], [-6.04, 2.07, 26.98], [-9.82, 3.03, 46.01], [-9.83, 5.27, 46.84], [-7.81, 5.89, 45.49], [-7.81, 1.81, 45.26], [-11.84, 2.61, 42.85], [-11.84, 5.13, 43.0], [-9.83, 5.87, 41.66], [-9.83, 1.75, 41.63], [-9.83, 2.55, 39.23], [-9.83, 5.07, 39.26], [-7.81, 5.87, 37.97], [-7.81, 1.75, 37.94], [-11.84, 2.55, 35.54], [-11.84, 5.07, 35.57], [-9.83, 5.87, 34.27], [-9.83, 1.75, 34.24], [-9.83, 2.55, 31.84], [-9.83, 5.07, 31.87], [-7.81, 6.17, 30.88], [-7.83, 1.92, 30.45], [-11.75, 2.89, 28.37], [-11.59, 5.28, 27.97], [-7.91, 6.67, 26.89], [-10.33, 1.41, 26.96], [-13.85, 3.03, 46.01], [-13.85, 5.27, 46.84], [-11.84, 5.89, 45.49], [-11.84, 1.81, 45.26], [-15.87, 2.61, 42.85], [-15.87, 5.13, 43.0], [-13.85, 5.87, 41.66], [-13.85, 1.75, 41.63], [-13.85, 2.55, 39.23], [-13.85, 5.07, 39.26], [-11.84, 5.87, 37.97], [-11.84, 1.75, 37.94], [-15.87, 2.55, 35.54], [-15.87, 5.07, 35.57], [-13.85, 5.87, 34.27], [-13.85, 1.75, 34.24], [-13.85, 2.55, 31.84], [-13.85, 5.07, 31.87], [-11.79, 5.85, 30.53], [-11.89, 1.75, 30.55], [-15.63, 2.85, 28.39], [-15.96, 5.28, 27.97], [-13.73, 6.1, 27.06], [-13.77, 2.14, 26.7], [-1.77, 3.03, 46.01], [-1.77, 5.27, 46.84], [-15.87, 5.89, 45.49], [-15.86, 1.81, 45.26], [-3.79, 2.61, 42.85], [-3.79, 5.13, 43.0], [-1.77, 5.87, 41.66], [-1.77, 1.75, 41.63], [-1.77, 2.55, 39.23], [-1.77, 5.07, 39.26], [-15.87, 5.87, 37.97], [-15.87, 1.75, 37.94], [-3.79, 2.55, 35.54], [-3.79, 5.07, 35.57], [-1.77, 5.87, 34.27], [-1.77, 1.75, 34.24], [-1.77, 2.55, 31.84], [-1.77, 5.07, 31.87], [-15.9, 5.85, 30.55], [-15.83, 1.75, 30.57], [-3.43, 2.73, 27.13], [-3.43, 4.71, 28.71], [-2.37, 5.99, 26.94], [-1.12, 1.67, 26.85]], "largest_force_eV_per_A": 0.074}, "notes_on_the_results": {"warnings": ["The joined cell has rearranged, moving an atom of Cd in CdS by 2.1 Å, and another search could end elsewhere."]}, "run_times": ["structure search with the learned potential PET-MAD and D3 (264 atoms): 421 s on 16 vCPUs (Intel Xeon).", "r²SCAN+rVV10 potentials and edges of a bulk crystal in our DFT code, 2 runs (4 to 8 atoms): 5 s each on 16 vCPUs (AMD EPYC, Intel Xeon).", "HSE06 band edges of a bulk crystal in our DFT code, 2 runs (4 to 8 atoms): 9 to 23 s each on 16 vCPUs (AMD EPYC, Intel Xeon).", "r²SCAN+rVV10 relaxation of a slab in our DFT code (264 atoms): 3,317 s on 60 vCPUs (Intel Xeon).", "r²SCAN+rVV10 single point of a slab in our DFT code (264 atoms): 449 s on 60 vCPUs (Intel Xeon).", "r²SCAN+rVV10 relaxation of a slab in our DFT code, 2 runs (96 to 168 atoms): 83 to 186 s each on 16 vCPUs (AMD EPYC).", "r²SCAN+rVV10 single point of a slab in our DFT code, 2 runs (96 to 168 atoms): 89 to 97 s each on 16 vCPUs (AMD EPYC)."]}